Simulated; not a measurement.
{"property": "nucleation of a metal on a surface: a small cluster, flat against heaped", "metal": "Fe", "atoms": 2, "substrate": "bare Si(100), with buckled dimers (p(2×2))", "series": ["Fe clusters on bare Si(100), with buckled dimers (p(2×2)), by the number of atoms", "Clusters of 2 atoms on bare Si(100), with buckled dimers (p(2×2)), by the metal", "Clusters of 2 Fe atoms, by the substrate"], "slab": "The slab was cut from the bulk crystal, with 7 atomic layers and an H-capped back. The lowest 2 layers and their H are held. Its cell has 72 atoms. The p(2×2) buckling stands in for the real face's closely related c(4×2).", "method": "Plane-wave PAW DFT, with a dipole correction, a 2×2 k-mesh shifted off Γ and 0.03 eV of Gaussian smearing, from which the energies are extrapolated to none. r²SCAN+rVV10 (cutoff 510 eV) chose the structures. PBEsol (510 eV) and rev-vdW-DF2 (510 eV) relaxed those again wherever they give a value, with no wider search. All are on r²SCAN+rVV10's lattice. HSE06+D3(BJ) (510 eV) gives single points on r²SCAN+rVV10's structures. In the DFT code each final energy had a search for lower electronic states with collinear spins, which doesn't try every magnetic order. There is no spin–orbit, zero-point or thermal term, and no vibrations were calculated. The free atom is in each method's lowest state, which needn't be the real atom's.", "search": "The learned potentials PET-MAD-S v1.6.0 and PET-OMat-S v1.0.0 (with D3) and a third one relaxed 406 random, grown and altered starts, some of them as deep as the lone adatom, and any that split or came within 4.3 Å of its periodic image was dropped. r²SCAN+rVV10 at 450 eV on a 1×1 k-mesh shifted off Γ began to relax 30 of their low structures, and went on with 11, of which 3 had the full settings. A potential also chose some of the relaxations' steps, but every structure here ends on DFT's own forces (at most 0.06 eV/Å, or 0.08 in the other relaxed methods). The lone adatom was relaxed from a structure that another search had found.", "definitions": "A cluster is heaped if an atom sits on top of others, or stands over 1.2 Å above one and clearly further from the slab, so an upright one counts. Any other is called flat, and can be tilted, puckered or even three-dimensional. Either may be a saddle. One under which a bond of the slab has parted counts apart, as reacted. Reactions, alloying and defects weren't searched for. But for their difference, the energies are of the lower of flat and heaped, and a positive binding is a gain.", "known_errors": "This method missed our own marks against measurements. In r²SCAN+rVV10, dimers' binding on metals had a median error of 47% (0.09 eV; always guessing the measured median gives 34%), too strong in 6 of 14, with the right sign in 10 of 11 changes over 0.1 eV. Lone atoms' binding, nearly all on metals, had a median error of 26% (0.53 eV; always guessing the measured median gives 15%), too strong in 21 of 26, with the right sign in 48 of 62 changes over 0.1 eV. Whether the flat cluster of six is the lower gave the observed wetting in 50 of 59 pairs, and wrongly said 'wets' in 9 and 'does not wet' in 0, while guessing that metals alone are wetted gets 50. No nitride, silica or passivated face was among these. A search of twice the effort from another seed, on 25 random pairs of this sort, ended over 0.1 eV lower for 8 of 129 structures and as much higher for 1 (by at most 1.2 eV, or 11% of that one's binding against free atoms). It found 6 forms that the first hadn't, and missed 3. With a denser mesh (and a metal one layer thicker) or a wider sheet, the binding per atom of 12 clusters of four against free atoms moved by at most 0.09 eV (2%). Heaped less flat moved by at most 0.11 eV (10% of its mean size), but for one case whose new search missed the lowest heap, by 2.0 eV.", "doubts": ["Some of these results are doubtful; see the notes after them."], "note": "Its heaped form reaches 3.6 Å deeper than the flat one, into the surface or a hollow of it, and so isn't a mound on top.", "structures_in_r²SCAN+rVV10": {"surface_cell_ang": [[10.87, 0.0], [0.0, 10.87]], "flat": {"shape": "a line", "raised_atoms": 0, "distances_between_neighbours_ang": [2.37], "each_atom's_nearest_in_the_slab_ang": ["Si 2.31, Si 2.31, Si 2.47", "Si 2.35, Si 2.35, Si 2.60, Si 2.64"], "heights_over_the_clean_slab's_highest_atom_but_H_ang": [0.84, 0.8], "largest_move_of_a_slab_atom_but_H_ang": 0.64, "bader_charge_e": 0.64, "atoms'_Hirshfeld_moments_muB": [3.3, 3.2], "moment_of_the_cell_muB": 8.0, "highest_filled_and_lowest_empty_level_on_the_mesh_from_the_vacuum_eV": [-4.88, -4.37], "binding_within_the_cluster_lifted_off_and_frozen_eV": 1.76, "binding_of_that_frozen_cluster_to_the_slab_eV": 5.89, "distance_to_its_periodic_image_ang": 9.3, "atoms_from_its_middle_ang": ["Fe 0.85 -0.83 0.02", "Fe -0.85 0.83 -0.02"], "nearest_slab_atoms_ang": ["Si -1.07 -1.55 -1.05", "Si 1.56 1.08 -1.06", "Si -0.18 2.85 -1.00", "Si -2.85 0.16 -1.05", "Si 0.74 -0.73 -2.45", "Si -1.83 1.83 -2.38"]}, "heaped": {"shape": "a line", "raised_atoms": 1, "distances_between_neighbours_ang": [2.36], "each_atom's_nearest_in_the_slab_ang": ["Si 2.26, Si 2.48, Si 2.48", "Si 2.39, Si 2.48, Si 2.51, Si 2.51, Si 2.53, Si 2.68"], "heights_over_the_clean_slab's_highest_atom_but_H_ang": [-0.82, -2.84], "largest_move_of_a_slab_atom_but_H_ang": 0.21, "bader_charge_e": 0.55, "atoms'_Hirshfeld_moments_muB": [2.8, 2.2], "moment_of_the_cell_muB": 5.0, "work_function_eV": 4.7, "binding_within_the_cluster_lifted_off_and_frozen_eV": 1.76, "binding_of_that_frozen_cluster_to_the_slab_eV": 5.5, "distance_to_its_periodic_image_ang": 10.2, "atoms_from_its_middle_ang": ["Fe -0.43 0.43 1.01", "Fe 0.43 -0.43 -1.01"], "nearest_slab_atoms_ang": ["Si 1.15 -1.15 1.30", "Si -0.95 0.95 -2.37", "Si 1.83 -1.83 -2.50", "Si 1.92 0.99 0.44", "Si -0.99 -1.92 0.44", "Si 0.45 -3.11 -1.11", "Si 3.11 -0.45 -1.11", "Si -2.29 -0.45 -0.93", "Si 0.45 2.29 -0.93", "Si 0.43 -0.43 -3.76", "Si -2.62 2.62 1.79", "Si -3.64 1.05 0.32", "Si -1.05 3.64 0.32"]}, "reacted": {"shape": "a line", "distances_between_neighbours_ang": [2.37], "each_atom's_nearest_in_the_slab_ang": ["Si 2.32, Si 2.33, Si 2.40, Si 2.46, Si 2.47, Si 2.49", "Si 2.27, Si 2.37, Si 2.43, Si 2.43, Si 2.55, Si 2.59"], "heights_over_the_clean_slab's_highest_atom_but_H_ang": [-1.95, -3.0], "slab_bonds_parted": {"Si–Si": 1}, "largest_move_of_a_slab_atom_but_H_ang": 0.97, "atoms'_Hirshfeld_moments_muB": [1.8, 2.0], "moment_of_the_cell_muB": 4.0, "highest_filled_and_lowest_empty_level_on_the_mesh_from_the_vacuum_eV": [-5.02, -4.6], "distance_to_its_periodic_image_ang": 9.3, "atoms_from_its_middle_ang": ["Fe -0.84 0.64 0.53", "Fe 0.84 -0.64 -0.53"], "nearest_slab_atoms_ang": ["Si 2.17 -2.06 -1.69", "Si -2.42 -0.96 -0.06", "Si -0.72 0.72 -1.80", "Si 1.90 0.68 1.14", "Si 0.75 2.13 -0.47", "Si -0.43 -1.74 1.22", "Si 0.15 0.05 2.70", "Si -3.21 1.00 1.14", "Si -1.57 1.81 2.60", "Si 0.71 -0.65 -3.08", "Si 3.42 -0.59 -0.25", "Si 0.73 -3.30 -0.22", "Si -0.61 3.35 1.05"]}}, "states_in_HSE06+D3(BJ)": {"flat": {"moment_of_the_cell_muB": 8.0, "highest_filled_and_lowest_empty_level_on_the_mesh_from_the_vacuum_eV": [-5.03, -4.15]}, "heaped": {"moment_of_the_cell_muB": 5.0, "work_function_eV": 4.59}, "clean slab": {"band_edges_from_the_vacuum_on_a_2x2_mesh_through_Gamma_eV": [-5.52, -4.79]}}, "lone_adatom": {"binding_against_the_free_atom_eV": {"r²SCAN+rVV10": 4.87, "PBEsol": 6.18, "rev-vdW-DF2": 5.13, "HSE06+D3(BJ)": 3.23}, "in_r²SCAN+rVV10": {"each_atom's_nearest_in_the_slab_ang": ["Si 2.29, Si 2.32, Si 2.35, Si 2.46, Si 2.47, Si 2.47"], "heights_over_the_clean_slab's_highest_atom_but_H_ang": [-1.96], "largest_move_of_a_slab_atom_but_H_ang": 0.93, "atoms'_Hirshfeld_moments_muB": [1.7], "moment_of_the_cell_muB": 2.0, "highest_filled_and_lowest_empty_level_on_the_mesh_from_the_vacuum_eV": [-5.21, -4.55]}}, "free_atom's_unpaired_electrons": {"r²SCAN+rVV10": 4.0, "PBEsol": 4.0, "rev-vdW-DF2": 4.0, "HSE06+D3(BJ)": 4.0}, "bulk_metal_cohesive_energy_eV": {"r²SCAN+rVV10": 4.88, "PBEsol": 5.66, "rev-vdW-DF2": 5.03}, "clean_slab_in_r²SCAN+rVV10": {"band_edges_from_the_vacuum_on_a_2x2_mesh_through_Gamma_eV": [-5.36, -4.98]}, "notes_on_the_results": {"doubts": ["The lone adatom lies 2.0 Å below the slab's highest atom but H, and so in the surface or a hollow of it.", "An atom of the heaped cluster lies 2.8 Å below the slab's highest atom but H, and so in the surface or a hollow of it.", "In r²SCAN+rVV10 the lone adatom has sunk into the surface, while 2 of the 2 atoms of the cluster that the energies use lie over 1.5 Å higher. So its bindings against lone adatoms include the cost of bringing those up, and don't say how atoms bind when they meet on top of the surface.", "With 2 Fe, a flat structure that was about 0.7 eV lower on the rough settings didn't keep that form as it was relaxed further. So the flat one that is left lies high, and the energies that would rest on it are left out.", "With 2 Fe a reacted structure lies lower in r²SCAN+rVV10, so the intact ones that the energies use are only metastable.", "The program questioned the state or energy of the lone adatom in HSE06+D3(BJ) (dispersion_reference_change), the flat cluster in HSE06+D3(BJ) (dispersion_reference_change), the heaped cluster in HSE06+D3(BJ) (dispersion_reference_change) and the clean slab in HSE06+D3(BJ) (dispersion_reference_change)."]}, "run_times": ["relaxations with a learned potential, and not DFT, 5 runs (73 to 74 atoms): 1 to 6 s each on one shared H100.", "search for a cluster's structures on the learned potential PET-MAD-S v1.6.0, 2 runs (73 to 74 atoms): 128 to 238 s each on 8 vCPUs (Intel Xeon).", "search for a cluster's structures on the learned potential PET-OMat-S v1.0.0, 2 runs (73 to 74 atoms): 92 to 418 s each on 8 vCPUs (AMD EPYC, Intel Xeon).", "r²SCAN+rVV10 points of a first look at a cluster, in the DFT code, 10 runs (73 to 74 atoms): 10 to 16 s each on one H100.", "r²SCAN+rVV10 points of a first look at a cluster (first steps chosen on PET-MAD-S v1.6.0, corrected to them), in the DFT code, 13 runs (73 to 74 atoms): 18 to 55 s each on one H100.", "r²SCAN+rVV10 points of a first look at a cluster (first steps chosen on PET-OMat-S v1.0.0, corrected to them), in the DFT code, 14 runs (73 to 74 atoms): 16 to 22 s each on one H100.", "r²SCAN+rVV10 points that relax a cluster (first steps chosen on PET-OMat-S v1.0.0, corrected to them), in the DFT code, 8 runs (73 to 74 atoms): 14 to 34 s each on one H100.", "r²SCAN+rVV10 points that relax a cluster (first steps chosen on PET-MAD-S v1.6.0, corrected to them), in the DFT code, 3 runs (73 to 74 atoms): 25 to 42 s each on one H100.", "r²SCAN+rVV10 points that relax a cluster, in the DFT code, 2 runs (73 to 74 atoms): 11 to 16 s each on one H100.", "r²SCAN+rVV10 points that relax a cluster, with the search for lower states, in the DFT code, 4 runs (73 to 74 atoms): 16 to 30 s each on one H100.", "r²SCAN+rVV10 points that relax a cluster, with the search for lower states (first steps chosen on PET-OMat-S v1.0.0, corrected to them), in the DFT code, 3 runs (73 to 74 atoms): 27 to 56 s each on one H100.", "search for a cluster's structures at the lone adatom's depth, on the learned potential PET-MAD-S v1.6.0, 4 runs (74 atoms): 61 to 113 s each on 16 vCPUs (AMD EPYC, Intel Xeon).", "search for a cluster's structures at the lone adatom's depth, on the learned potential PET-OMat-S v1.0.0, 4 runs (74 atoms): 49 to 103 s each on 16 vCPUs (AMD EPYC, Intel Xeon).", "PBEsol points that relax a cluster, with the search for lower states, in the DFT code, 2 runs (73 to 74 atoms): 19 s each on one H100.", "rev-vdW-DF2 points that relax a cluster, with the search for lower states, in the DFT code, 2 runs (73 to 74 atoms): 18 to 23 s each on one H100.", "HSE06+D3(BJ) single point of a cluster on its slab, with the search for lower states, in the DFT code, 4 runs (73 to 74 atoms): 31 to 90 s each on one H100.", "r²SCAN+rVV10 single points of a cluster lifted off its slab, with the search for lower states, in the DFT code, 2 runs (2 atoms): 17 to 18 s each on one H100.", "PBEsol points that relax a cluster, with the search for lower states (first steps chosen on PET-OMat-S v1.0.0, corrected to them), in the DFT code, 2 runs (73 to 74 atoms): 26 s each on one H100.", "rev-vdW-DF2 points that relax a cluster, with the search for lower states (first steps chosen on PET-OMat-S v1.0.0, corrected to them), in the DFT code, 2 runs (73 to 74 atoms): 31 to 32 s each on one H100.", "r²SCAN+rVV10 relaxation of a clean slab (72 atoms): 71 s on 16 vCPUs (AMD EPYC).", "test of whether clusters break a slab's bonds, on the learned potential PET-MAD-S v1.6.0 (76 atoms): 92 s on 4 vCPUs (Intel Xeon).", "test of whether clusters break a slab's bonds, on the learned potential PET-OMat-S v1.0.0 (76 atoms): 71 s on 4 vCPUs (Intel Xeon).", "drawing of a cluster's random starts, 14 runs (73 to 78 atoms): 2 to 5 s each on 4 vCPUs (AMD EPYC, Intel Xeon).", "PBEsol relaxation of a clean slab, 2 runs (72 atoms): 16 to 53 s each on 16 vCPUs (AMD EPYC).", "rev-vdW-DF2 relaxation of a clean slab, 2 runs (72 atoms): 32 to 65 s each on 16 vCPUs (AMD EPYC).", "r²SCAN+rVV10 single point of a clean slab, with the search for lower states, in the DFT code (72 atoms): 67 s on 16 vCPUs (AMD EPYC).", "r²SCAN+rVV10 states of a free atom in the DFT code (1 atoms): 74 s on 8 vCPUs (AMD EPYC).", "r²SCAN+rVV10 relaxation of a bulk metal in the DFT code (1 atoms): 10 s on 8 vCPUs (AMD EPYC).", "r²SCAN+rVV10 single point of a clean slab, for its band edges, in the DFT code (72 atoms): 10 s on one H200.", "PBEsol single point of a clean slab, with the search for lower states, in the DFT code (72 atoms): 50 s on 16 vCPUs (AMD EPYC).", "PBEsol states of a free atom in the DFT code (1 atoms): 42 s on 8 vCPUs (AMD EPYC).", "PBEsol relaxation of a bulk metal in the DFT code (1 atoms): 9 s on 8 vCPUs (AMD EPYC).", "rev-vdW-DF2 single point of a clean slab, with the search for lower states, in the DFT code (72 atoms): 58 s on 16 vCPUs (AMD EPYC).", "rev-vdW-DF2 states of a free atom in the DFT code (1 atoms): 270 s on 8 vCPUs (AMD EPYC).", "rev-vdW-DF2 relaxation of a bulk metal in the DFT code (1 atoms): 11 s on 8 vCPUs (AMD EPYC).", "HSE06+D3(BJ) single point of a clean slab, with the search for lower states, in the DFT code (72 atoms): 29 s on one H100.", "HSE06+D3(BJ) states of a free atom in the DFT code (1 atoms): 283 s on 8 vCPUs (Intel Xeon).", "HSE06+D3(BJ) single point of a clean slab, for its band edges, in the DFT code (72 atoms): 12 s on one H200."]}